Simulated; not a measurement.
{"formula": "RaLaZnRuO6", "space_group": "Cm", "property": "altermagnetism and spin splitting", "method": {"name": "r²SCAN", "program": "dft", "known_error": "Its classing of a given order agreed with a second analysis for all 137 antiferromagnets in our tests, so it is as sure as the calculated order and structure."}, "notes": ["These values belong to the calculated collinear order, which may well not be the real one, and another order would have others.", "In the calculated order, spins are opposed in half of the Ru–Ru pairs at 5.68 Å and in 3/4 at 5.71 Å. The real crystal's pattern can be another.", "The values leave out spin–orbit coupling.", "The remaining notes are on the crystal's structure and ground state.", "Nearly all the compounds of Ra from which the hull is built are copies of like elements' compounds, so a missing competing phase is likelier than usual.", "With spin–orbit coupling a gap in r²SCAN is usually too narrow, so it needn't be nearer the real one than the gap without.", "The magnetic orders were compared without spin–orbit coupling, which is strong on Ru, and can change which is lowest.", "r²SCAN can choose the wrong magnetic order, or give one to a crystal that really has none."], "caution": "The crystal's structure or ground state is in some doubt; see the notes after the results.", "values": {"is_altermagnet": false, "largest_spin_moment_within_a_sphere_μB": 1.51}, "structure": {"cell": {"a": 9.814, "b": 5.715, "c": 5.728, "beta": 125.33}, "sites": [["Ra", "2a", 0, 0, 0], ["La", "2a", 0.4991, 0, 0.511], ["Zn", "2a", 0.7472, 0, 0.2494], ["Ru", "2a", 0.2489, 0, 0.7468], ["O", "2a", 0.0087, 0, 0.4736], ["O", "2a", 0.4906, 0, 0.0718], ["O", "4b", 0.2179, 0.2583, 0.9389], ["O", "4b", 0.2836, 0.2273, 0.5254]], "relaxed_in": "r²SCAN", "starting_structure": "a guess, made by putting other elements into another crystal's structure, with its cell estimated from like compounds, by learned potentials and a fit to DFT's volumes"}, "ground_state": {"method": "r²SCAN", "program": "dft", "energy_above_hull_meV_per_atom": 54, "magnetic_order": "antiferromagnetic"}, "notes_on_the_results": {"notes": ["It isn't an altermagnet, since a translation takes one spin's atoms to the other's, which makes the two spins' bands the same at every k-point. None of the orders that were searched is one.", "The remaining notes are on the crystal's structure and ground state.", "Without a U, the gap in r²SCAN of a compound with moments on an open d shell can be several times too narrow."]}}